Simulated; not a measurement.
{"material": "Fm-3m CaF₂(110) on R-3 MgTiO₃(01-12)", "family": "junctions of semiconductors and insulators", "design": {"substrate": "MgTiO3", "film": "CaF2", "fit": 1}, "method": "One abrupt interface between two stoichiometric slabs in vacuum, at 0 K, with the film strained to the substrate. Indices are on the axes of each space group's standard setting. Each crystal was relaxed beforehand in r²SCAN+rVV10 in VASP. The learned potential PET-MAD ranked its faces and endings, and with D3 chose the arrangement, and but for magnetic metals and some other magnets set the film's thinning and inner displacements and each slab's far face, which DFT holds as they are. r²SCAN+rVV10 in our DFT code (PAW, 480 eV, dipole correction) relaxed up to 6 Å on each side of the interface, and the same atoms of each slab alone, for up to three pairs of endings. The values are those of the pair with the highest work of separation less the cost of its two cuts, which is the potential's less what the bare slabs gain in DFT. Band edges are those of the unstrained bulk crystals in HSE06, plus any spin–orbit shift from r²SCAN in VASP, lined up by the atoms' potentials in each slab's middle, and followed to the interface along any field there.", "check_against_measurements": {"summary": "The valence offsets were compared with published measurements on 103 pairs, whatever face was measured, and the conduction offsets on 40, many of them derived from measured gaps. They were 0.91 and 0.93 eV off (root mean square). Half of the valence offsets were within 0.38 eV, but 19 missed by over 1 eV, and the worst by 3.9 eV. Sorted afterwards, those with a face that is said to be made neutral by a partly filled plane, or with a warning of a field, did no better than predicting no change, and those with a gap of over 6 eV were about 1.2 eV off. The work and the dipole are unchecked. About a fifth of the library was added after this comparison: most of its magnets, ordered alloys and semimetals, every crystal of over 24 atoms, and those with Pr, Nd or a noble gas.", "properties": {"valence offset": {"bar": "missed, with a mean error in a change of 0.92 eV, against a bar of 0.35 and 1.76 for predicting no change", "least_change_taken_as_resolved": "0.95 eV"}, "conduction offset": {"bar": "missed, with a mean error in a change of 0.70 eV, against a bar of 0.35 and 1.42 for predicting no change", "least_change_taken_as_resolved": "0.95 eV"}}}, "known_limit": "Our DFT code often warns that a k-mesh, which is shifted off Γ, lacks the crystal's symmetry. For 107 bulk crystals with that warning, the HSE06 gaps were within 0.1 eV of VASP's. Its effect on the slabs is untested.", "warnings": ["Nothing tests how far the two crystals would react in time, or whether this interface could be grown. Other faces, endings or oxygen contents can give very different values."], "caution": "Some of these results are doubtful; see the notes after them.", "substrate": {"formula": "MgTiO3", "space_group": "R-3", "lattice_lengths_A": [5.045, 5.045, 13.805], "face": "(01-12)", "cells_in_the_ending": 1, "outer_planes_before_relaxing": "O₂, MgTi at 0.4 Å, O₂ at 1.2 Å, MgTiO at 2.1 Å", "on_the_relaxed_bare_face": "each element's outermost atom lies at a depth of 0.0 Å for O, 0.4 Å for Mg and 0.5 Å for Ti", "hse06_gap_eV": 5.27, "r2scan_rvv10_gap_without_spin_orbit_coupling_eV": 4.02, "spin_orbit_coupling_included": false, "bare_ionisation_energy_eV": 7.64, "bare_electron_affinity_eV": 2.37}, "film": {"formula": "CaF2", "space_group": "Fm-3m", "lattice_lengths_A": [5.427, 5.427, 5.427], "face": "(110)", "cells_in_the_ending": 1, "outer_planes_before_relaxing": "CaF₂, CaF₂ at 1.9 Å", "on_the_relaxed_bare_face": "each element's outermost atom lies at a depth of 0.0 Å for F and 0.2 Å for Ca", "note": "The lattice lengths are the unstrained crystal's, and the bare levels the strained film's.", "hse06_gap_eV": 9.49, "r2scan_rvv10_gap_without_spin_orbit_coupling_eV": 7.94, "spin_orbit_coupling_included": false, "bare_ionisation_energy_eV": 8.82, "bare_electron_affinity_eV": -0.67}, "fit": "4 cells of CaF₂(110) on 3 of MgTiO₃(01-12), with [001] along [01-1-1], in 82.4 Å² and 270 atoms; the film is strained by +0.4% and −1.4% in the plane and +0.7% along its normal", "values": {"valence_offset_eV": -2.3, "conduction_offset_eV": 1.93, "work_of_separation_J_per_m2": 1.02, "shortest_distance_across_A": 1.99, "interface_dipole_eV": -1.11, "alignment": "straddling (type I), with the lower conduction edge in MgTiO₃ and the higher valence edge in MgTiO₃"}, "standard_errors": {}, "definitions": {"valence_offset_eV": "The film's valence edge less the substrate's.", "conduction_offset_eV": "The film's conduction edge less the substrate's.", "work_of_separation_J_per_m2": "The energy to part the interface into two relaxed slabs, with the film still strained.", "shortest_distance_across_A": "The shortest distance between an atom of the substrate and one of the film.", "interface_dipole_eV": "How far joining raises the film's levels against the substrate's, from where a common vacuum level puts them."}, "search": ["the learned potential PET-MAD, with D3's dispersion, relaxed 32 placings, and has a work of separation of 1.15 J/m² for this one", "MgTiO₃ ends, before relaxing and in one cell of its face, in O₂, MgTi at 0.4 Å, O₂ at 1.2 Å, MgTiO at 2.1 Å", "CaF₂ ends, before relaxing and in one cell of its face, in CaF₂, CaF₂ at 1.9 Å"], "other_endings": [], "bonding": "shortest distance across 1.99 Å (F–Ti, the film's atom first); contacts within 1.17 times their covalent radii and 0.7 Å of both atoms' shortest: F–Ti 3.6 per nm² at 1.99–2.22 Å, F–Mg 3.6 per nm² at 2.01–2.07 Å, Ca–O 6.1 per nm² at 2.24–2.49 Å", "structure": {"cell_A": [[0.0, 5.446, 0.0], [-15.134, 0.0, 0.0], [0.0, 0.0, 50.4]], "symbols": "O O Ti Mg O O Mg Ti O O O O Ti Mg O O Mg Ti O O O O Ti Mg O O Mg Ti O O O O Ti Mg O O Mg Ti O O O O Ti Mg O O Mg Ti O O O O Ti Mg O O Mg Ti O O O O Ti Mg O O Mg Ti O O O O Ti Mg O O Mg Ti O O O O Ti Mg O O Mg Ti O O O O Ti Mg O O Mg Ti O O O O Ti Mg O O Mg Ti O O O O Ti Mg O O Mg Ti O O O O Ti Mg O O Mg Ti O O O O Ti Mg O O Mg Ti O O O O Ti Mg O O Mg Ti O O Ca F F Ca F F Ca F F Ca F F Ca F F Ca F F Ca F F Ca F F Ca F F Ca F F Ca F F Ca F F Ca F F Ca F F Ca F F Ca F F Ca F F Ca F F Ca F F Ca F F Ca F F Ca F F Ca F F Ca F F Ca F F Ca F F Ca F F Ca F F Ca F F Ca F F Ca F F Ca F F Ca F F Ca F F Ca F F Ca F F Ca F F Ca F F Ca F F Ca F F", "substrate_atoms": 150, "positions_from_the_learned_potential_A": [[-5.75, 3.89, 7.0], [-6.65, 1.09, 7.12], [-10.28, 0.08, 7.52], [-7.44, 2.95, 7.43], [-9.03, 1.64, 7.99], [-8.5, 4.52, 8.14], [-10.02, 3.15, 8.89], [-7.67, 0.56, 8.87], [-5.89, 5.25, 9.24], [-6.85, 2.48, 9.37], [-8.28, 0.66, 10.63], [-9.24, 3.35, 10.77], [-7.55, 2.6, 11.06], [-5.05, 5.29, 11.08], [-6.58, 4.0, 11.8], [-6.03, 1.43, 11.89], [-7.57, 0.13, 12.61], [-5.04, 2.84, 12.62], [-8.41, 2.08, 12.91], [-9.39, 4.78, 13.02], [-5.74, 2.99, 14.35], [-6.73, 0.24, 14.46], [-10.09, 4.92, 14.75], [-7.57, 2.19, 14.76], [-9.11, 0.89, 15.48], [-8.55, 3.77, 15.58], [-10.09, 2.47, 16.3], [-7.57, 5.18, 16.31], [-5.89, 4.41, 16.6], [-6.87, 1.67, 16.71], [-8.26, 5.33, 18.04], [-9.25, 2.58, 18.15], [-7.57, 1.81, 18.44], [-5.04, 4.52, 18.45], [-6.58, 3.22, 19.17], [-6.03, 0.66, 19.26], [-7.55, 4.81, 20.02], [-5.04, 2.07, 20.03], [-8.41, 1.31, 20.26], [-9.39, 3.99, 20.4], [-5.75, 2.17, 21.73], [-6.72, 4.86, 21.85], [-10.07, 4.1, 22.14], [-7.64, 1.53, 22.11], [-9.19, 0.13, 22.78], [-8.67, 3.03, 23.02], [-10.11, 1.68, 23.66], [-7.55, 4.64, 23.63], [-6.09, 3.57, 24.0], [-7.06, 0.91, 23.98], [-0.71, 3.89, 7.0], [-1.61, 1.09, 7.12], [-5.23, 0.08, 7.52], [-2.39, 2.95, 7.43], [-3.98, 1.64, 7.99], [-3.46, 4.52, 8.14], [-4.98, 3.15, 8.89], [-2.63, 0.56, 8.87], [-0.84, 5.25, 9.24], [-1.81, 2.48, 9.37], [-3.24, 0.66, 10.63], [-4.2, 3.35, 10.77], [-2.51, 2.6, 11.06], [-0.0, 5.29, 11.08], [-1.53, 4.0, 11.8], [-0.98, 1.43, 11.89], [-2.52, 0.13, 12.61], [-0.0, 2.84, 12.62], [-3.36, 2.08, 12.91], [-4.35, 4.78, 13.02], [-0.7, 2.99, 14.35], [-1.68, 0.24, 14.46], [-5.04, 4.92, 14.75], [-2.52, 2.19, 14.76], [-4.06, 0.89, 15.48], [-3.51, 3.77, 15.58], [-5.04, 2.47, 16.3], [-2.52, 5.18, 16.31], [-0.84, 4.41, 16.6], [-1.83, 1.67, 16.71], [-3.22, 5.33, 18.04], [-4.2, 2.58, 18.15], [-2.52, 1.81, 18.44], [-0.0, 4.52, 18.45], [-1.55, 3.21, 19.15], [-1.0, 0.65, 19.25], [-2.53, 4.81, 20.02], [-0.01, 2.05, 19.98], [-3.36, 1.31, 20.32], [-4.35, 3.97, 20.49], [-0.7, 2.17, 21.66], [-1.7, 4.76, 21.83], [-5.01, 4.08, 22.27], [-2.58, 1.58, 22.23], [-4.07, 0.1, 22.96], [-3.64, 3.0, 23.27], [-5.2, 1.59, 23.69], [-2.32, 4.65, 23.65], [-0.83, 3.55, 23.91], [-1.7, 0.83, 23.93], [-10.8, 3.89, 7.0], [-11.69, 1.09, 7.12], [-0.19, 0.08, 7.52], [-12.48, 2.95, 7.43], [-14.07, 1.64, 7.99], [-13.55, 4.52, 8.14], [-15.07, 3.15, 8.89], [-12.72, 0.56, 8.87], [-10.93, 5.25, 9.24], [-11.9, 2.48, 9.37], [-13.32, 0.66, 10.63], [-14.29, 3.35, 10.77], [-12.6, 2.6, 11.06], [-10.09, 5.29, 11.08], [-11.62, 4.0, 11.8], [-11.07, 1.43, 11.89], [-12.61, 0.13, 12.61], [-10.09, 2.84, 12.62], [-13.45, 2.08, 12.91], [-14.44, 4.78, 13.02], [-10.79, 2.99, 14.35], [-11.77, 0.24, 14.46], [-15.13, 4.92, 14.75], [-12.61, 2.19, 14.76], [-14.15, 0.89, 15.48], [-13.6, 3.77, 15.58], [-15.13, 2.47, 16.3], [-12.61, 5.18, 16.31], [-10.93, 4.41, 16.6], [-11.91, 1.67, 16.71], [-13.31, 5.33, 18.04], [-14.29, 2.58, 18.15], [-12.61, 1.81, 18.44], [-10.09, 4.52, 18.45], [-11.63, 3.22, 19.15], [-11.07, 0.65, 19.25], [-12.62, 4.81, 19.99], [-10.1, 2.06, 19.98], [-13.45, 1.3, 20.26], [-14.44, 3.98, 20.38], [-10.8, 2.19, 21.68], [-11.79, 4.89, 21.83], [-15.06, 4.08, 22.13], [-12.63, 1.5, 22.11], [-14.15, 0.12, 22.81], [-13.63, 3.02, 22.95], [-15.08, 1.67, 23.62], [-12.53, 4.64, 23.61], [-11.1, 3.57, 23.97], [-11.9, 0.85, 24.06], [-13.51, 0.17, 43.21], [-11.62, 1.47, 43.4], [-11.62, 4.32, 43.4], [-11.62, 2.89, 41.53], [-13.51, 4.25, 41.43], [-13.51, 1.53, 41.42], [-13.52, 0.17, 39.5], [-11.62, 1.54, 39.53], [-11.62, 4.24, 39.53], [-11.62, 2.89, 37.59], [-13.52, 4.26, 37.59], [-13.52, 1.52, 37.59], [-13.52, 0.17, 35.66], [-11.62, 1.54, 35.66], [-11.62, 4.24, 35.66], [-11.62, 2.89, 33.72], [-13.52, 4.26, 33.72], [-13.52, 1.52, 33.72], [-13.52, 0.17, 31.79], [-11.62, 1.54, 31.79], [-11.62, 4.24, 31.79], [-11.6, 2.87, 29.85], [-13.48, 4.23, 29.76], [-13.45, 1.47, 29.84], [-13.51, 0.14, 27.92], [-11.69, 1.41, 27.74], [-11.62, 4.11, 27.61], [-11.98, 2.48, 25.79], [-13.41, 4.29, 25.52], [-14.17, 1.61, 25.47], [-2.16, 0.17, 43.21], [-0.27, 1.47, 43.4], [-0.27, 4.32, 43.4], [-0.27, 2.89, 41.53], [-2.16, 4.25, 41.43], [-2.16, 1.53, 41.42], [-2.17, 0.17, 39.5], [-0.27, 1.54, 39.53], [-0.27, 4.24, 39.53], [-0.27, 2.89, 37.59], [-2.17, 4.26, 37.59], [-2.17, 1.52, 37.59], [-2.17, 0.17, 35.66], [-0.27, 1.54, 35.66], [-0.27, 4.24, 35.66], [-0.27, 2.89, 33.72], [-2.17, 4.26, 33.72], [-2.17, 1.52, 33.72], [-2.17, 0.17, 31.79], [-0.27, 1.54, 31.79], [-0.27, 4.24, 31.79], [-0.25, 2.9, 29.92], [-2.09, 4.3, 29.87], [-2.13, 1.58, 29.87], [-2.2, 0.35, 27.99], [-0.07, 1.71, 27.95], [-0.31, 4.46, 27.88], [-0.46, 3.19, 26.1], [-2.47, 4.5, 25.74], [-2.17, 1.9, 26.42], [-5.95, 0.17, 43.21], [-4.05, 1.47, 43.4], [-4.05, 4.32, 43.4], [-4.06, 2.89, 41.53], [-5.95, 4.25, 41.43], [-5.95, 1.53, 41.42], [-5.95, 0.17, 39.5], [-4.06, 1.54, 39.53], [-4.06, 4.24, 39.53], [-4.06, 2.89, 37.59], [-5.95, 4.26, 37.59], [-5.95, 1.52, 37.59], [-5.95, 0.17, 35.66], [-4.06, 1.54, 35.66], [-4.06, 4.24, 35.66], [-4.06, 2.89, 33.72], [-5.95, 4.26, 33.72], [-5.95, 1.52, 33.72], [-5.95, 0.17, 31.79], [-4.06, 1.54, 31.79], [-4.06, 4.24, 31.79], [-4.07, 2.91, 29.92], [-5.94, 4.23, 29.88], [-6.02, 1.5, 29.87], [-5.96, 0.07, 27.99], [-4.16, 1.57, 28.07], [-3.91, 4.33, 28.05], [-4.05, 3.0, 26.22], [-6.03, 3.67, 26.75], [-5.21, 1.23, 25.65], [-9.73, 0.17, 43.21], [-7.84, 1.47, 43.4], [-7.84, 4.32, 43.4], [-7.84, 2.89, 41.53], [-9.73, 4.25, 41.43], [-9.73, 1.53, 41.42], [-9.73, 0.17, 39.5], [-7.84, 1.54, 39.53], [-7.84, 4.24, 39.53], [-7.84, 2.89, 37.59], [-9.73, 4.26, 37.59], [-9.73, 1.52, 37.59], [-9.73, 0.17, 35.66], [-7.84, 1.54, 35.66], [-7.84, 4.24, 35.66], [-7.84, 2.89, 33.72], [-9.73, 4.26, 33.72], [-9.73, 1.52, 33.72], [-9.73, 0.17, 31.79], [-7.84, 1.54, 31.79], [-7.84, 4.24, 31.79], [-7.86, 2.89, 29.85], [-9.86, 4.29, 29.83], [-9.74, 1.51, 29.7], [-9.71, 0.12, 27.8], [-7.8, 1.44, 27.73], [-8.0, 4.27, 28.1], [-7.52, 2.39, 25.72], [-8.44, 4.44, 25.37], [-9.74, 1.65, 25.65]], "relaxed_positions_A": [[-5.75, 3.89, 7.0], [-6.65, 1.09, 7.12], [-10.28, 0.08, 7.52], [-7.44, 2.95, 7.43], [-9.03, 1.64, 7.99], [-8.5, 4.52, 8.14], [-10.02, 3.15, 8.89], [-7.67, 0.56, 8.87], [-5.89, 5.25, 9.24], [-6.85, 2.48, 9.37], [-8.28, 0.66, 10.63], [-9.24, 3.35, 10.77], [-7.55, 2.6, 11.06], [-5.05, 5.29, 11.08], [-6.58, 4.0, 11.8], [-6.03, 1.43, 11.89], [-7.57, 0.13, 12.61], [-5.04, 2.84, 12.62], [-8.41, 2.08, 12.91], [-9.39, 4.78, 13.02], [-5.74, 2.99, 14.35], [-6.73, 0.24, 14.46], [-10.09, 4.92, 14.75], [-7.57, 2.19, 14.76], [-9.11, 0.89, 15.48], [-8.55, 3.77, 15.58], [-10.09, 2.47, 16.3], [-7.57, 5.18, 16.31], [-5.89, 4.41, 16.6], [-6.87, 1.67, 16.71], [-8.26, 5.33, 18.04], [-9.25, 2.58, 18.15], [-7.57, 1.81, 18.44], [-5.04, 4.52, 18.45], [-6.58, 3.21, 19.18], [-6.02, 0.66, 19.28], [-7.55, 4.81, 20.02], [-5.04, 2.06, 20.03], [-8.41, 1.31, 20.28], [-9.38, 3.99, 20.42], [-5.74, 2.17, 21.74], [-6.72, 4.85, 21.87], [-10.05, 4.09, 22.15], [-7.64, 1.55, 22.11], [-9.19, 0.13, 22.8], [-8.66, 3.03, 23.06], [-10.12, 1.68, 23.67], [-7.54, 4.65, 23.64], [-6.09, 3.58, 24.04], [-7.07, 0.93, 23.98], [-0.71, 3.89, 7.0], [-1.61, 1.09, 7.12], [-5.23, 0.08, 7.52], [-2.39, 2.95, 7.43], [-3.98, 1.64, 7.99], [-3.46, 4.52, 8.14], [-4.98, 3.15, 8.89], [-2.63, 0.56, 8.87], [-0.84, 5.25, 9.24], [-1.81, 2.48, 9.37], [-3.24, 0.66, 10.63], [-4.2, 3.35, 10.77], [-2.51, 2.6, 11.06], [-0.0, 5.29, 11.08], [-1.53, 4.0, 11.8], [-0.98, 1.43, 11.89], [-2.52, 0.13, 12.61], [0.0, 2.84, 12.62], [-3.36, 2.08, 12.91], [-4.35, 4.78, 13.02], [-0.7, 2.99, 14.35], [-1.68, 0.24, 14.46], [-5.04, 4.92, 14.75], [-2.52, 2.19, 14.76], [-4.06, 0.89, 15.48], [-3.51, 3.77, 15.58], [-5.04, 2.47, 16.3], [-2.52, 5.18, 16.31], [-0.84, 4.41, 16.6], [-1.83, 1.67, 16.71], [-3.22, 5.33, 18.04], [-4.2, 2.58, 18.15], [-2.52, 1.81, 18.44], [0.0, 4.52, 18.45], [-1.55, 3.21, 19.16], [-1.0, 0.65, 19.26], [-2.53, 4.81, 20.02], [-0.01, 2.05, 19.98], [-3.36, 1.32, 20.33], [-4.34, 3.97, 20.51], [-0.7, 2.18, 21.68], [-1.7, 4.77, 21.84], [-5.0, 4.07, 22.27], [-2.58, 1.6, 22.23], [-4.07, 0.1, 22.97], [-3.65, 3.0, 23.3], [-5.2, 1.58, 23.69], [-2.33, 4.66, 23.65], [-0.84, 3.56, 23.92], [-1.72, 0.85, 23.94], [-10.8, 3.89, 7.0], [-11.69, 1.09, 7.12], [-0.19, 0.08, 7.52], [-12.48, 2.95, 7.43], [-14.07, 1.64, 7.99], [-13.55, 4.52, 8.14], [-15.07, 3.15, 8.89], [-12.72, 0.56, 8.87], [-10.93, 5.25, 9.24], [-11.9, 2.48, 9.37], [-13.32, 0.66, 10.63], [-14.29, 3.35, 10.77], [-12.6, 2.6, 11.06], [-10.09, 5.29, 11.08], [-11.62, 4.0, 11.8], [-11.07, 1.43, 11.89], [-12.61, 0.13, 12.61], [-10.09, 2.84, 12.62], [-13.45, 2.08, 12.91], [-14.44, 4.78, 13.02], [-10.79, 2.99, 14.35], [-11.77, 0.24, 14.46], [-15.13, 4.92, 14.75], [-12.61, 2.19, 14.76], [-14.15, 0.89, 15.48], [-13.6, 3.77, 15.58], [-15.13, 2.47, 16.3], [-12.61, 5.18, 16.31], [-10.93, 4.41, 16.6], [-11.91, 1.67, 16.71], [-13.31, 5.33, 18.04], [-14.29, 2.58, 18.15], [-12.61, 1.81, 18.44], [-10.09, 4.52, 18.45], [-11.62, 3.22, 19.17], [-11.07, 0.65, 19.26], [-12.62, 4.81, 19.99], [-10.1, 2.06, 19.98], [-13.45, 1.31, 20.27], [-14.43, 3.99, 20.39], [-10.79, 2.2, 21.69], [-11.79, 4.89, 21.84], [-15.06, 4.08, 22.14], [-12.63, 1.52, 22.11], [-14.15, 0.12, 22.82], [-13.62, 3.03, 22.99], [-15.08, 1.66, 23.62], [-12.53, 4.65, 23.6], [-11.1, 3.58, 24.0], [-11.91, 0.87, 24.07], [-13.52, 0.16, 43.16], [-11.63, 1.46, 43.35], [-11.63, 4.31, 43.36], [-11.63, 2.89, 41.48], [-13.52, 4.25, 41.38], [-13.52, 1.53, 41.38], [-13.52, 0.16, 39.45], [-11.63, 1.54, 39.48], [-11.63, 4.24, 39.48], [-11.63, 2.89, 37.54], [-13.52, 4.26, 37.54], [-13.53, 1.52, 37.54], [-13.52, 0.16, 35.61], [-11.63, 1.54, 35.61], [-11.63, 4.24, 35.61], [-11.63, 2.89, 33.68], [-13.52, 4.26, 33.68], [-13.53, 1.52, 33.68], [-13.52, 0.16, 31.75], [-11.63, 1.54, 31.75], [-11.63, 4.24, 31.75], [-11.61, 2.86, 29.77], [-13.49, 4.23, 29.73], [-13.47, 1.47, 29.82], [-13.53, 0.12, 27.87], [-11.72, 1.41, 27.73], [-11.6, 4.12, 27.63], [-12.01, 2.48, 25.77], [-13.43, 4.3, 25.6], [-14.19, 1.6, 25.49], [-2.17, 0.16, 43.16], [-0.28, 1.46, 43.35], [-0.28, 4.31, 43.36], [-0.28, 2.89, 41.48], [-2.17, 4.25, 41.38], [-2.17, 1.53, 41.38], [-2.17, 0.16, 39.45], [-0.28, 1.54, 39.48], [-0.28, 4.24, 39.48], [-0.28, 2.89, 37.54], [-2.17, 4.26, 37.54], [-2.17, 1.52, 37.54], [-2.17, 0.16, 35.61], [-0.28, 1.54, 35.61], [-0.28, 4.24, 35.61], [-0.28, 2.89, 33.68], [-2.17, 4.26, 33.68], [-2.17, 1.52, 33.68], [-2.17, 0.16, 31.75], [-0.28, 1.54, 31.75], [-0.28, 4.24, 31.75], [-0.27, 2.9, 29.86], [-2.12, 4.29, 29.86], [-2.14, 1.57, 29.85], [-2.21, 0.34, 27.94], [-0.08, 1.69, 27.94], [-0.33, 4.44, 27.9], [-0.47, 3.2, 26.1], [-2.47, 4.53, 25.76], [-2.19, 1.95, 26.45], [-5.96, 0.16, 43.16], [-4.06, 1.46, 43.35], [-4.06, 4.31, 43.36], [-4.07, 2.89, 41.48], [-5.96, 4.25, 41.38], [-5.96, 1.53, 41.38], [-5.96, 0.16, 39.45], [-4.07, 1.54, 39.48], [-4.07, 4.24, 39.48], [-4.07, 2.89, 37.54], [-5.96, 4.26, 37.54], [-5.96, 1.52, 37.54], [-5.96, 0.16, 35.61], [-4.07, 1.54, 35.61], [-4.07, 4.24, 35.61], [-4.07, 2.89, 33.68], [-5.96, 4.26, 33.68], [-5.96, 1.52, 33.68], [-5.96, 0.16, 31.75], [-4.07, 1.54, 31.75], [-4.07, 4.24, 31.75], [-4.08, 2.91, 29.86], [-5.95, 4.23, 29.86], [-6.03, 1.5, 29.85], [-5.97, 0.08, 27.95], [-4.17, 1.56, 28.05], [-3.92, 4.34, 28.02], [-4.07, 3.01, 26.17], [-6.04, 3.62, 26.79], [-5.22, 1.21, 25.67], [-9.74, 0.16, 43.16], [-7.85, 1.46, 43.35], [-7.85, 4.31, 43.36], [-7.85, 2.89, 41.48], [-9.74, 4.25, 41.38], [-9.74, 1.53, 41.38], [-9.74, 0.16, 39.45], [-7.85, 1.54, 39.48], [-7.85, 4.24, 39.48], [-7.85, 2.89, 37.54], [-9.74, 4.26, 37.54], [-9.74, 1.52, 37.54], [-9.74, 0.16, 35.61], [-7.85, 1.54, 35.61], [-7.85, 4.24, 35.61], [-7.85, 2.89, 33.68], [-9.74, 4.26, 33.68], [-9.74, 1.52, 33.68], [-9.74, 0.16, 31.75], [-7.85, 1.54, 31.75], [-7.85, 4.24, 31.75], [-7.87, 2.88, 29.79], [-9.86, 4.26, 29.83], [-9.75, 1.49, 29.68], [-9.72, 0.13, 27.72], [-7.8, 1.48, 27.71], [-8.0, 4.34, 28.12], [-7.54, 2.41, 25.69], [-8.43, 4.48, 25.41], [-9.77, 1.65, 25.68]], "largest_force_eV_per_A": 0.027}, "notes_on_the_results": {"warnings": ["The joined cell has rearranged, moving an atom of F in CaF₂ by 1.4 Å, and another search could end elsewhere."]}, "run_times": ["structure search with the learned potential PET-MAD and D3 (270 atoms): 684 s on 16 vCPUs (AMD EPYC).", "r²SCAN+rVV10 potentials and edges of a bulk crystal in our DFT code, 2 runs (3 to 10 atoms): 5 to 9 s each on 16 vCPUs (AMD EPYC, Intel Xeon).", "HSE06 band edges of a bulk crystal in our DFT code, 2 runs (3 to 10 atoms): 5 to 7 s each on 16 vCPUs (AMD EPYC, Intel Xeon).", "r²SCAN+rVV10 relaxation of a slab in our DFT code, 3 runs (120 to 270 atoms): 123 to 1,649 s each on 16 vCPUs (AMD EPYC).", "r²SCAN+rVV10 single point of a slab in our DFT code, 3 runs (120 to 270 atoms): 41 to 439 s each on 16 vCPUs (AMD EPYC)."]}